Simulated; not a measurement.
{"formula": "Nb2SiS10", "space_group": "P2_12_12", "property": "orbital make-up of the electronic states", "method": {"name": "r²SCAN+rVV10, with Löwdin's projections of the states", "program": "our DFT code", "known_error": "In our tests on 61 crystals, our DFT code and VASP agreed within 0.05 eV on a centre and 1 point on a share nine times in ten, but another choice of orbitals often changes a share by 10 to 60% of itself, and typically moves a centre by 0.1 eV, or by 0.3 for an early metal's d and 0.7 for a metal's p."}, "notes": ["Our DFT code projects the states on free atoms' orbitals, made orthogonal by Löwdin's method, and our own script averages over energy, so counts and shares are approximate.", "A shell's centre is the mean energy of the middle 80% of its filled states, over all its element's atoms, and its marks are the means around their 10% and 90% points. Its count includes its share of the bonds, so a formally empty shell has one too.", "Energies are from the valence-band top, and states are counted down to −17 eV. A shell may have gaps between its marks, so its centre is a mean and needn't be a level. Weight in a distant band can pull a mark far out, and the centre too.", "The shares of the highest filled and the lowest empty state are means over any states that are degenerate with them. Those within 0.3 eV can differ, since a flatter band nearby can outweigh that state.", "The rest of the states lies in shells that aren't named, such as most elements' outer s, or in no orbital, as between the atoms. Most metals' empty p shells aren't projected on, so their neighbours' counts and shares take in part of that weight.", "The remaining notes are on the crystal's structure and ground state.", "r²SCAN+rVV10 can choose the wrong magnetic order, or give one to a crystal that really has none."], "caution": "The crystal's structure or ground state is in some doubt; see the notes after the results.", "structure": {"cell": {"a": 13.152, "b": 13.803, "c": 7.051}, "sites": [["Nb", "4c", 0.0779, 0.2424, 0.4249], ["Nb", "4c", 0.2016, 0.7488, 0.4278], ["Si", "4c", 0.0587, 0.6539, 0.1054], ["S", "4c", 0.0581, 0.6211, 0.4027], ["S", "4c", 0.0628, 0.818, 0.65], ["S", "4c", 0.066, 0.8805, 0.3854], ["S", "4c", 0.0726, 0.5304, 0.9256], ["S", "4c", 0.071, 0.2618, 0.0671], ["S", "4c", 0.1507, 0.3513, 0.6747], ["S", "4c", 0.1728, 0.1106, 0.5929], ["S", "4c", 0.194, 0.7308, 0.0685], ["S", "4c", 0.2018, 0.3803, 0.4057], ["S", "4c", 0.2255, 0.1368, 0.3234]], "relaxed_in": "r²SCAN+rVV10", "starting_structure": "a guess, made by putting other elements into another crystal's structure, and relaxing or resizing it with learned potentials"}, "values": {"filled_shells": {"Nb 4d": {"electrons_per_atom": 3.9, "centre_eV": null, "lower_mark_eV": null, "upper_mark_eV": -0.8}, "Si 3p": {"electrons_per_atom": 2.2, "centre_eV": null, "lower_mark_eV": null, "upper_mark_eV": -2.4}, "S 3p": {"electrons_per_atom": 4.3, "centre_eV": -3.36, "lower_mark_eV": -6.5, "upper_mark_eV": -0.9}}, "shares_within_0.3_eV_of_the_valence_band_top_percent": {"S 3p": 63, "Nb 4d": 33, "the rest": 4}, "shares_within_0.3_eV_of_the_conduction_band_bottom_percent": {"Nb 4d": 70, "S 3p": 26, "the rest": 4}, "shares_of_the_highest_filled_state_percent": {"S 3p": 56, "Nb 4d": 41, "the rest": 3}, "shares_of_the_lowest_empty_state_percent": {"Nb 4d": 69, "S 3p": 26, "the rest": 5}}, "ground_state": {"method": "r²SCAN+rVV10", "program": "our DFT code", "energy_above_hull_meV_per_atom": 27, "magnetic_order": "antiferromagnetic"}, "notes_on_the_results": {"notes": ["Part of Nb 4d lies far down, among the s bands, which pull its lower mark down to −10.2 eV, and can pull its centre too, which comes out at −3.52 eV, so neither is given as a value.", "Part of Si 3p lies far down, among the s bands, which pull its lower mark down to −13.1 eV, and can pull its centre too, which comes out at −7.08 eV, so neither is given as a value.", "The remaining notes are on the crystal's structure and ground state.", "Where a spin is spread over several atoms, as here, the gap in r²SCAN+rVV10 was typically about half of HSE06's in our tests."]}, "run_times": {"this_property": ["Our DFT code, r²SCAN+rVV10 single point with density of states (52 atoms, 36 k-points, 160-point k-mesh for the density of states, spin-polarised): 14 min on 16 vCPUs (AMD EPYC)."]}}